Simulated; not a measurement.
{"material": "Pm-3m SrZrO₃(110) on P3₁21 B₂O₃(01-11)", "family": "junctions of semiconductors and insulators", "design": {"substrate": "B2O3", "film": "SrZrO3 Pm-3m", "fit": 1}, "method": "One abrupt interface between two stoichiometric slabs in vacuum, at 0 K, with the film strained to the substrate. Indices are on the axes of each space group's standard setting. Each crystal was relaxed beforehand in r²SCAN+rVV10 in VASP. The learned potential PET-MAD ranked its faces and endings, and with D3 chose the arrangement, and but for magnetic metals and some other magnets set the film's thinning and inner displacements and each slab's far face, which DFT holds as they are. r²SCAN+rVV10 in our DFT code (PAW, 480 eV, dipole correction) relaxed up to 6 Å on each side of the interface, and the same atoms of each slab alone, for up to three pairs of endings. The values are those of the pair with the highest work of separation less the cost of its two cuts, which is the potential's less what the bare slabs gain in DFT. Band edges are those of the unstrained bulk crystals in HSE06, plus any spin–orbit shift from r²SCAN in VASP, lined up by the atoms' potentials in each slab's middle, and followed to the interface along any field there.", "check_against_measurements": {"summary": "The valence offsets were compared with published measurements on 103 pairs, whatever face was measured, and the conduction offsets on 40, many of them derived from measured gaps. They were 0.91 and 0.93 eV off (root mean square). Half of the valence offsets were within 0.38 eV, but 19 missed by over 1 eV, and the worst by 3.9 eV. Sorted afterwards, those with a face that is said to be made neutral by a partly filled plane, or with a warning of a field, did no better than predicting no change, and those with a gap of over 6 eV were about 1.2 eV off. The work and the dipole are unchecked. About a fifth of the library was added after this comparison: most of its magnets, ordered alloys and semimetals, every crystal of over 24 atoms, and those with Pr, Nd or a noble gas.", "properties": {"valence offset": {"bar": "missed, with a mean error in a change of 0.92 eV, against a bar of 0.35 and 1.76 for predicting no change", "least_change_taken_as_resolved": "0.95 eV"}, "conduction offset": {"bar": "missed, with a mean error in a change of 0.70 eV, against a bar of 0.35 and 1.42 for predicting no change", "least_change_taken_as_resolved": "0.95 eV"}}}, "warnings": ["Nothing tests how far the two crystals would react in time, or whether this interface could be grown. Other faces, endings or oxygen contents can give very different values."], "caution": "Some of these results are doubtful; see the notes after them.", "substrate": {"formula": "B2O3", "space_group": "P3_121", "lattice_lengths_A": [4.324, 4.324, 8.191], "face": "(01-11)", "cells_in_the_ending": 1, "outer_planes_before_relaxing": "BO₂, O at 0.6 Å, B₂O₂ at 1.1 Å, B₂O at 1.4 Å", "on_the_relaxed_bare_face": "each element's outermost atom lies at a depth of 0.0 Å for O and 0.5 Å for B", "hse06_gap_eV": 8.51, "r2scan_rvv10_gap_without_spin_orbit_coupling_eV": 7.38, "spin_orbit_coupling_included": false, "bare_ionisation_energy_eV": 9.68, "bare_electron_affinity_eV": 1.16}, "film": {"formula": "SrZrO3", "space_group": "Pm-3m", "lattice_lengths_A": [4.14, 4.14, 4.14], "face": "(110)", "cells_in_the_ending": 1, "outer_planes_before_relaxing": "O, SrZrO at 1.5 Å, O₂ at 2.9 Å (the cut goes through a plane of O₂, and leaves it partly filled, with O)", "on_the_relaxed_bare_face": "each element's outermost atom lies at a depth of 0.0 Å for O, 0.9 Å for Sr and 1.1 Å for Zr", "note": "The lattice lengths are the unstrained crystal's, and the bare levels the strained film's.", "hse06_gap_eV": 4.85, "r2scan_rvv10_gap_without_spin_orbit_coupling_eV": 3.9, "spin_orbit_coupling_included": true, "bare_ionisation_energy_eV": 7.03, "bare_electron_affinity_eV": 2.18}, "fit": "3 cells of SrZrO₃(110) on 2 of B₂O₃(01-11), with [001] along [2-1-10], in 77.9 Å² and 255 atoms; the film is strained by +4.4% and +2.5% in the plane and −2.2% along its normal", "values": {"valence_offset_eV": 0.69, "conduction_offset_eV": -2.98, "work_of_separation_J_per_m2": 1.53, "shortest_distance_across_A": 1.42, "interface_dipole_eV": -1.97, "alignment": "straddling (type I), with the lower conduction edge in SrZrO₃ and the higher valence edge in SrZrO₃"}, "standard_errors": {}, "definitions": {"valence_offset_eV": "The film's valence edge less the substrate's.", "conduction_offset_eV": "The film's conduction edge less the substrate's.", "work_of_separation_J_per_m2": "The energy to part the interface into two relaxed slabs, with the film still strained.", "shortest_distance_across_A": "The shortest distance between an atom of the substrate and one of the film.", "interface_dipole_eV": "How far joining raises the film's levels against the substrate's, from where a common vacuum level puts them."}, "search": ["the learned potential PET-MAD, with D3's dispersion, relaxed 32 placings, and has a work of separation of 1.51 J/m² for this one", "B₂O₃ ends, before relaxing and in one cell of its face, in BO₂, O at 0.6 Å, B₂O₂ at 1.1 Å, B₂O at 1.4 Å", "SrZrO₃ ends, before relaxing and in one cell of its face, in O, SrZrO at 1.5 Å, O₂ at 2.9 Å (the cut goes through a plane of O₂, and leaves it partly filled, with O)"], "other_endings": [], "bonding": "shortest distance across 1.42 Å (O–B, the film's atom first); contacts within 1.17 times their covalent radii and 0.7 Å of both atoms' shortest: O–B 3.9 per nm² at 1.42–1.45 Å, Zr–O 5.1 per nm² at 2.28–2.48 Å, Sr–O 5.1 per nm² at 2.40–2.75 Å, Sr–B 1.3 per nm² at 2.98 Å", "structure": {"cell_A": [[4.324, 0.0, 0.0], [0.0, 18.013, 0.0], [0.0, 0.0, 50.4]], "symbols": "O B O O B O B O B O B O O B O O B O O B O B O B O B O O B O O B O O B O B O B O B O O B O O B O O B O B O B O B O O B O O B O O B O B O B O B O O B O O B O O B O B O B O B O O B O O B O O B O B O B O B O O B O O B O O B O B O B O B O O B O O B O O B O B O B O B O O B O O B O O B O B O B O B O O B O O Sr Zr O O O Sr Zr O O O Sr Zr O O O Sr Zr O O O Sr Zr O O O Sr Zr O O O Sr Zr O O O Sr Zr O O O Sr Zr O O O Sr Zr O O O Sr Zr O O O Sr Zr O O O Sr Zr O O O Sr Zr O O O Sr Zr O O O Sr Zr O O O Sr Zr O O O Sr Zr O O O Sr Zr O O O Sr Zr O O O Sr Zr O O", "substrate_atoms": 150, "positions_from_the_learned_potential_A": [[2.57, 7.68, 7.04], [1.99, 8.81, 7.48], [0.46, 1.02, 7.33], [4.03, 5.94, 7.56], [3.13, 6.85, 7.98], [1.55, 4.59, 7.87], [0.19, 4.74, 7.95], [0.89, 8.74, 8.32], [2.34, 3.56, 8.28], [3.71, 3.67, 8.27], [0.72, 1.62, 8.54], [1.83, 2.39, 8.74], [2.82, 7.08, 9.32], [3.35, 0.27, 9.54], [0.05, 1.18, 9.66], [0.15, 5.86, 10.46], [3.41, 6.72, 10.5], [0.48, 8.85, 10.62], [1.85, 4.43, 11.08], [0.81, 5.23, 11.47], [3.7, 3.11, 11.53], [2.34, 3.25, 11.57], [2.84, 7.16, 11.68], [0.17, 2.05, 11.86], [1.54, 2.2, 11.91], [2.96, 0.07, 11.93], [4.0, 0.86, 12.33], [0.52, 5.51, 12.78], [3.35, 7.59, 12.88], [0.1, 8.44, 12.93], [2.26, 4.31, 13.88], [1.19, 5.16, 13.93], [2.69, 7.24, 14.02], [4.0, 2.88, 14.48], [2.96, 3.67, 14.88], [1.54, 1.54, 14.89], [0.17, 1.7, 14.95], [0.65, 5.6, 15.11], [2.33, 0.49, 15.27], [3.7, 0.65, 15.32], [2.96, 7.52, 15.34], [4.0, 8.31, 15.73], [2.69, 3.95, 16.19], [1.19, 6.03, 16.28], [2.26, 6.89, 16.34], [0.1, 2.75, 17.28], [3.35, 3.6, 17.34], [0.52, 5.69, 17.43], [1.84, 1.32, 17.89], [0.76, 2.08, 18.27], [1.53, 9.01, 18.39], [2.31, 0.12, 18.36], [2.81, 4.05, 18.5], [2.34, 7.95, 18.73], [3.7, 8.12, 18.81], [0.84, 5.95, 18.73], [1.87, 6.74, 19.13], [0.43, 2.31, 19.59], [3.4, 4.51, 19.65], [0.18, 5.28, 19.72], [2.04, 1.03, 20.79], [1.1, 2.01, 20.72], [2.76, 4.17, 20.81], [1.53, 8.78, 21.89], [2.68, 0.68, 21.97], [2.97, 7.89, 23.62], [1.76, 7.9, 22.91], [0.82, 2.76, 21.87], [3.78, 6.6, 23.43], [0.86, 7.0, 23.34], [2.92, 4.76, 22.03], [3.35, 5.99, 22.2], [2.44, 1.53, 23.09], [1.9, 2.74, 22.7], [2.57, 3.88, 23.1], [0.41, 16.68, 7.04], [4.15, 17.82, 7.48], [2.63, 10.03, 7.33], [1.87, 14.94, 7.56], [0.97, 15.86, 7.98], [3.71, 13.59, 7.87], [2.35, 13.75, 7.95], [3.05, 17.75, 8.32], [0.18, 12.57, 8.28], [1.55, 12.68, 8.27], [2.88, 10.63, 8.54], [3.99, 11.4, 8.74], [0.66, 16.09, 9.32], [1.19, 9.28, 9.54], [2.21, 10.19, 9.66], [2.31, 14.87, 10.46], [1.25, 15.73, 10.5], [2.65, 17.85, 10.62], [4.01, 13.43, 11.08], [2.98, 14.23, 11.47], [1.54, 12.12, 11.53], [0.18, 12.26, 11.57], [0.68, 16.16, 11.68], [2.33, 11.05, 11.86], [3.7, 11.21, 11.91], [0.8, 9.08, 11.93], [1.84, 9.87, 12.33], [2.69, 14.51, 12.78], [1.19, 16.6, 12.88], [2.26, 17.45, 12.93], [0.1, 13.31, 13.88], [3.35, 14.17, 13.93], [0.52, 16.25, 14.02], [1.84, 11.89, 14.48], [0.8, 12.68, 14.88], [3.7, 10.55, 14.89], [2.33, 10.7, 14.95], [2.81, 14.6, 15.11], [0.17, 9.5, 15.27], [1.54, 9.65, 15.32], [0.8, 16.53, 15.34], [1.84, 17.32, 15.73], [0.52, 12.96, 16.19], [3.35, 15.04, 16.28], [0.1, 15.89, 16.34], [2.26, 11.76, 17.28], [1.19, 12.61, 17.34], [2.69, 14.69, 17.43], [4.0, 10.33, 17.89], [2.95, 11.12, 18.28], [3.67, 17.99, 18.34], [0.17, 9.16, 18.41], [0.65, 13.05, 18.51], [0.15, 16.93, 18.7], [1.51, 17.1, 18.74], [2.95, 14.96, 18.75], [3.98, 15.75, 19.15], [2.64, 11.39, 19.58], [1.19, 13.49, 19.69], [2.26, 14.33, 19.75], [0.04, 10.2, 20.74], [3.27, 11.06, 20.75], [0.52, 13.17, 20.84], [3.64, 17.77, 21.97], [0.56, 9.74, 21.92], [1.22, 16.72, 22.86], [4.11, 17.0, 23.09], [2.74, 11.52, 21.91], [1.99, 15.6, 22.84], [3.35, 15.68, 23.19], [0.73, 13.39, 22.17], [1.58, 14.33, 22.67], [0.12, 10.23, 23.11], [3.57, 11.48, 23.09], [0.12, 12.66, 23.14], [3.54, 17.46, 43.36], [1.38, 12.65, 42.46], [3.54, 15.83, 42.35], [1.38, 15.51, 42.32], [3.54, 13.73, 41.4], [3.55, 16.78, 40.66], [1.38, 15.9, 39.5], [3.54, 12.72, 39.65], [1.38, 12.59, 39.62], [3.54, 17.2, 38.18], [3.54, 14.2, 38.18], [1.38, 12.7, 36.75], [3.54, 15.7, 36.75], [1.38, 15.7, 36.75], [3.54, 14.2, 35.32], [3.54, 17.2, 35.32], [1.38, 15.7, 33.89], [3.54, 12.7, 33.89], [1.38, 12.7, 33.89], [3.54, 17.2, 32.45], [3.54, 14.2, 32.45], [1.38, 12.7, 31.02], [3.54, 15.7, 31.02], [1.38, 15.7, 31.02], [3.54, 14.2, 29.59], [3.54, 17.2, 29.59], [1.41, 15.91, 28.28], [3.54, 12.66, 28.12], [1.39, 12.62, 28.14], [3.49, 16.92, 27.01], [3.55, 13.86, 26.4], [1.35, 12.86, 25.33], [3.61, 15.74, 25.46], [1.4, 15.58, 25.62], [3.9, 17.58, 24.4], [3.54, 5.45, 43.36], [1.38, 0.65, 42.46], [3.54, 3.82, 42.35], [1.38, 3.5, 42.32], [3.54, 1.72, 41.4], [3.55, 4.77, 40.66], [1.38, 3.89, 39.5], [3.54, 0.71, 39.65], [1.38, 0.58, 39.62], [3.54, 5.19, 38.18], [3.54, 2.19, 38.18], [1.38, 0.69, 36.75], [3.54, 3.69, 36.75], [1.38, 3.69, 36.75], [3.54, 2.19, 35.32], [3.54, 5.19, 35.32], [1.38, 3.69, 33.89], [3.54, 0.69, 33.89], [1.38, 0.69, 33.89], [3.54, 5.19, 32.45], [3.54, 2.19, 32.45], [1.38, 0.69, 31.02], [3.54, 3.69, 31.02], [1.38, 3.69, 31.02], [3.54, 2.19, 29.59], [3.54, 5.19, 29.59], [1.35, 3.88, 28.23], [3.57, 0.74, 28.14], [1.38, 0.63, 28.16], [3.44, 4.84, 27.05], [3.52, 1.9, 26.43], [1.55, 0.66, 25.35], [3.54, 3.85, 25.39], [1.28, 3.6, 25.52], [3.65, 5.75, 24.58], [3.54, 11.45, 43.36], [1.38, 6.65, 42.46], [3.54, 9.83, 42.35], [1.38, 9.5, 42.32], [3.54, 7.73, 41.4], [3.55, 10.78, 40.66], [1.38, 9.9, 39.5], [3.54, 6.71, 39.65], [1.38, 6.59, 39.62], [3.54, 11.2, 38.18], [3.54, 8.2, 38.18], [1.38, 6.7, 36.75], [3.54, 9.7, 36.75], [1.38, 9.7, 36.75], [3.54, 8.2, 35.32], [3.54, 11.2, 35.32], [1.38, 9.7, 33.89], [3.54, 6.7, 33.89], [1.38, 6.7, 33.89], [3.54, 11.2, 32.45], [3.54, 8.2, 32.45], [1.38, 6.7, 31.02], [3.54, 9.7, 31.02], [1.38, 9.7, 31.02], [3.54, 8.2, 29.59], [3.54, 11.2, 29.59], [1.39, 9.88, 28.08], [3.55, 6.73, 28.22], [1.36, 6.58, 28.25], [3.58, 10.88, 26.92], [3.5, 7.91, 26.58], [1.48, 6.76, 25.64], [3.6, 9.65, 25.26], [1.29, 9.39, 25.6], [2.91, 11.38, 24.34]], "relaxed_positions_A": [[2.57, 7.68, 7.04], [1.99, 8.81, 7.48], [0.46, 1.02, 7.33], [4.03, 5.94, 7.56], [3.13, 6.85, 7.98], [1.55, 4.59, 7.87], [0.19, 4.74, 7.95], [0.89, 8.74, 8.32], [2.34, 3.56, 8.28], [3.71, 3.67, 8.27], [0.72, 1.62, 8.54], [1.83, 2.39, 8.74], [2.82, 7.08, 9.32], [3.35, 0.27, 9.54], [0.05, 1.18, 9.66], [0.15, 5.86, 10.46], [3.41, 6.72, 10.5], [0.48, 8.85, 10.62], [1.85, 4.43, 11.08], [0.81, 5.23, 11.47], [3.7, 3.11, 11.53], [2.34, 3.25, 11.57], [2.84, 7.16, 11.68], [0.17, 2.05, 11.86], [1.54, 2.2, 11.91], [2.96, 0.07, 11.93], [4.0, 0.86, 12.33], [0.52, 5.51, 12.78], [3.35, 7.59, 12.88], [0.1, 8.44, 12.93], [2.26, 4.31, 13.88], [1.19, 5.16, 13.93], [2.69, 7.24, 14.02], [4.0, 2.88, 14.48], [2.96, 3.67, 14.88], [1.54, 1.54, 14.89], [0.17, 1.7, 14.95], [0.65, 5.6, 15.11], [2.33, 0.49, 15.27], [3.7, 0.65, 15.32], [2.96, 7.52, 15.34], [4.0, 8.31, 15.73], [2.69, 3.95, 16.19], [1.19, 6.03, 16.28], [2.26, 6.89, 16.34], [0.1, 2.75, 17.28], [3.35, 3.6, 17.34], [0.52, 5.69, 17.43], [1.84, 1.32, 17.89], [0.76, 2.08, 18.27], [1.54, 9.01, 18.38], [2.32, 0.13, 18.36], [2.81, 4.05, 18.5], [2.34, 7.95, 18.73], [3.7, 8.12, 18.8], [0.84, 5.95, 18.74], [1.87, 6.75, 19.14], [0.43, 2.32, 19.59], [3.39, 4.51, 19.64], [0.18, 5.28, 19.72], [2.05, 1.05, 20.79], [1.09, 2.03, 20.73], [2.75, 4.16, 20.8], [1.54, 8.77, 21.89], [2.68, 0.69, 21.97], [2.97, 7.88, 23.62], [1.77, 7.89, 22.9], [0.8, 2.76, 21.88], [3.78, 6.59, 23.42], [0.86, 6.98, 23.33], [2.91, 4.75, 22.02], [3.34, 5.99, 22.2], [2.41, 1.53, 23.1], [1.88, 2.74, 22.72], [2.57, 3.87, 23.1], [0.41, 16.68, 7.04], [4.15, 17.82, 7.48], [2.63, 10.03, 7.33], [1.87, 14.94, 7.56], [0.97, 15.86, 7.98], [3.71, 13.59, 7.87], [2.35, 13.75, 7.95], [3.05, 17.75, 8.32], [0.18, 12.57, 8.28], [1.55, 12.68, 8.27], [2.88, 10.63, 8.54], [3.99, 11.4, 8.74], [0.66, 16.09, 9.32], [1.19, 9.28, 9.54], [2.21, 10.19, 9.66], [2.31, 14.87, 10.46], [1.25, 15.73, 10.5], [2.65, 17.85, 10.62], [4.01, 13.43, 11.08], [2.98, 14.23, 11.47], [1.54, 12.12, 11.53], [0.18, 12.26, 11.57], [0.68, 16.16, 11.68], [2.33, 11.05, 11.86], [3.7, 11.21, 11.91], [0.8, 9.08, 11.93], [1.84, 9.87, 12.33], [2.69, 14.51, 12.78], [1.19, 16.6, 12.88], [2.26, 17.45, 12.93], [0.1, 13.31, 13.88], [3.35, 14.17, 13.93], [0.52, 16.25, 14.02], [1.84, 11.89, 14.48], [0.8, 12.68, 14.88], [3.7, 10.55, 14.89], [2.33, 10.7, 14.95], [2.81, 14.6, 15.11], [0.17, 9.5, 15.27], [1.54, 9.65, 15.32], [0.8, 16.53, 15.34], [1.84, 17.32, 15.73], [0.52, 12.96, 16.19], [3.35, 15.04, 16.28], [0.1, 15.89, 16.34], [2.26, 11.76, 17.28], [1.19, 12.61, 17.34], [2.69, 14.69, 17.43], [4.0, 10.33, 17.89], [2.95, 11.12, 18.28], [3.69, 18.0, 18.35], [0.17, 9.16, 18.41], [0.65, 13.05, 18.51], [0.16, 16.94, 18.71], [1.53, 17.1, 18.75], [2.96, 14.96, 18.75], [3.99, 15.76, 19.15], [2.65, 11.39, 19.58], [1.19, 13.5, 19.69], [2.26, 14.33, 19.75], [0.05, 10.21, 20.73], [3.27, 11.07, 20.75], [0.51, 13.16, 20.84], [3.64, 17.79, 21.97], [0.57, 9.74, 21.91], [1.23, 16.74, 22.87], [4.12, 17.01, 23.09], [2.75, 11.51, 21.92], [1.99, 15.62, 22.84], [3.35, 15.69, 23.18], [0.73, 13.4, 22.16], [1.57, 14.35, 22.66], [0.12, 10.23, 23.11], [3.58, 11.48, 23.1], [0.13, 12.67, 23.14], [3.55, 17.44, 43.36], [1.38, 12.63, 42.45], [3.55, 15.81, 42.35], [1.39, 15.49, 42.31], [3.55, 13.71, 41.4], [3.55, 16.76, 40.65], [1.39, 15.88, 39.5], [3.55, 12.7, 39.64], [1.39, 12.57, 39.62], [3.55, 17.18, 38.18], [3.55, 14.18, 38.18], [1.39, 12.68, 36.74], [3.55, 15.68, 36.74], [1.39, 15.68, 36.74], [3.55, 14.18, 35.31], [3.55, 17.18, 35.31], [1.39, 15.68, 33.88], [3.55, 12.68, 33.88], [1.39, 12.68, 33.88], [3.55, 17.18, 32.45], [3.55, 14.18, 32.45], [1.39, 12.68, 31.02], [3.55, 15.68, 31.02], [1.39, 15.68, 31.02], [3.55, 14.18, 29.59], [3.55, 17.18, 29.59], [1.42, 15.88, 28.27], [3.55, 12.64, 28.12], [1.39, 12.62, 28.14], [3.49, 16.91, 27.0], [3.55, 13.85, 26.4], [1.35, 12.84, 25.33], [3.6, 15.73, 25.45], [1.41, 15.56, 25.6], [3.9, 17.58, 24.41], [3.55, 5.43, 43.36], [1.38, 0.63, 42.45], [3.55, 3.8, 42.35], [1.39, 3.48, 42.31], [3.55, 1.7, 41.4], [3.55, 4.75, 40.65], [1.39, 3.87, 39.5], [3.55, 0.69, 39.64], [1.39, 0.56, 39.62], [3.55, 5.17, 38.18], [3.55, 2.17, 38.18], [1.39, 0.67, 36.74], [3.55, 3.67, 36.74], [1.39, 3.67, 36.74], [3.55, 2.17, 35.31], [3.55, 5.17, 35.31], [1.39, 3.67, 33.88], [3.55, 0.67, 33.88], [1.39, 0.67, 33.88], [3.55, 5.17, 32.45], [3.55, 2.17, 32.45], [1.39, 0.67, 31.02], [3.55, 3.67, 31.02], [1.39, 3.67, 31.02], [3.55, 2.17, 29.59], [3.55, 5.17, 29.59], [1.35, 3.84, 28.22], [3.58, 0.72, 28.13], [1.38, 0.62, 28.16], [3.43, 4.83, 27.04], [3.53, 1.91, 26.44], [1.57, 0.62, 25.35], [3.53, 3.83, 25.38], [1.29, 3.56, 25.49], [3.66, 5.73, 24.57], [3.55, 11.43, 43.36], [1.38, 6.63, 42.45], [3.55, 9.81, 42.35], [1.39, 9.48, 42.31], [3.55, 7.71, 41.4], [3.55, 10.76, 40.65], [1.39, 9.88, 39.5], [3.55, 6.69, 39.64], [1.39, 6.57, 39.62], [3.55, 11.18, 38.18], [3.55, 8.18, 38.18], [1.39, 6.68, 36.74], [3.55, 9.68, 36.74], [1.39, 9.68, 36.74], [3.55, 8.18, 35.31], [3.55, 11.18, 35.31], [1.39, 9.68, 33.88], [3.55, 6.68, 33.88], [1.39, 6.68, 33.88], [3.55, 11.18, 32.45], [3.55, 8.18, 32.45], [1.39, 6.68, 31.02], [3.55, 9.68, 31.02], [1.39, 9.68, 31.02], [3.55, 8.18, 29.59], [3.55, 11.18, 29.59], [1.39, 9.85, 28.08], [3.56, 6.71, 28.21], [1.37, 6.57, 28.25], [3.58, 10.87, 26.91], [3.52, 7.9, 26.58], [1.49, 6.75, 25.64], [3.6, 9.64, 25.25], [1.3, 9.37, 25.59], [2.93, 11.38, 24.36]], "largest_force_eV_per_A": 0.068}, "notes_on_the_results": {"warnings": ["In the slab of SrZrO₃, the elements' potentials have shifted from the bulk's by amounts that differ by 0.35 eV, and their mean places its edges.", "SrZrO₃'s bare levels, and so the dipole, are those of its partly filled plane, and may be far from a real surface's. So may the line-up, where the crystals hardly bond.", "The joined cell has rearranged, moving an atom of O in B₂O₃ by 2.1 Å, and another search could end elsewhere."]}, "run_times": ["structure search with the learned potential PET-MAD and D3 (255 atoms): 1,180 s on 16 vCPUs (AMD EPYC).", "r²SCAN+rVV10 potentials and edges of a bulk crystal in our DFT code, 2 runs (5 to 15 atoms): 4 to 5 s each on 16 vCPUs (AMD EPYC).", "HSE06 band edges of a bulk crystal in our DFT code, 2 runs (5 to 15 atoms): 7 to 14 s each on 16 vCPUs (AMD EPYC).", "r²SCAN+rVV10 relaxation of a slab in our DFT code, 3 runs (105 to 255 atoms): 123 to 876 s each on 16 vCPUs (AMD EPYC, Intel Xeon).", "r²SCAN+rVV10 single point of a slab in our DFT code, 3 runs (105 to 255 atoms): 52 to 234 s each on 16 vCPUs (AMD EPYC)."]}